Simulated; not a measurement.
{"series": "Reactions with H2 in the gas: hydrogenolysis, by its H–H, at a precursor's Br", "what_changes": "the precursor, which may be a fragment of one or the product of its earlier exchanges, and may never have been made", "about": "These values are gathered from the members' own records, and the series may have further members that aren't given here. A pair of members is compared in the methods that have both. The methods disagree on it if two put it in opposite orders, each by more than any stated margin, and it's otherwise too close to tell if one is within that margin. Signs are counted likewise. A percentage is null where the mean size is within the margin. Agreement between methods doesn't show that they're right.", "quantities": [{"quantity": "the reaction's enthalpy at 298 K, in kJ/mol", "methods_and_checks": ["Single points in def2-TZVPD in PySCF, on ωB97X-D3(BJ) structures (or in a few cases ωB97X-V's) that the learned potential OrbMol-v2 proposed, with harmonic thermal terms. Each is one reaction of free molecules in the gas, which was listed by rule, and the pair may react faster in another way. Against measurements on small molecules, ωB97M-V missed three of our five marks. Its reaction enthalpies are off by 7 kJ/mol on average (8%) in 27 cases with no transition metal, which passed, and by 20 (24%) in 14 with one, which missed. Its 16 rates of abstraction are off threefold on average, which passed. Its 12 other rates are off twentyfold, and their changes between like cases by 106%, which missed. The worst are its only two of transition metals: Ti(NMe2)4 with NH3 is ten million times too slow, for no known reason, and Fe(CO)4 with H2, which changes spin, 20,000 times too fast. Its 20 activation energies are off by 7 kJ/mol (42%), which missed. In that order CCSD(T), which lacks that Ti case, is off by 6%, 16%, elevenfold, eightfold and 21%. Four more cases have no calculated rate. Nearly all the rates are of silanes and germanes, and none is of Mo, W, Ru, Rh or Ir, nor of an exchange between centres, a silylation, an addition to an oxo or a transfer of O."], "members": [{"member": "BH2Br + H2 → BH3 + HBr", "ωB97M-V": 75.6, "PW6B95-D3(BJ)": 81.2, "PBE0-D3(BJ)": 80.0, "r²SCAN-D4": 84.9}, {"member": "BHBr2 + H2 → BH2Br + HBr", "ωB97M-V": 63.6, "PW6B95-D3(BJ)": 67.9, "PBE0-D3(BJ)": 67.4, "r²SCAN-D4": 73.0}, {"member": "MoH(O)2Br + H2 → MoH2(O)2 + HBr", "ωB97M-V": 136.2, "PW6B95-D3(BJ)": 147.1, "PBE0-D3(BJ)": 143.6, "r²SCAN-D4": 153.9}, {"member": "ScH2Br + H2 → ScH3 + HBr", "ωB97M-V": 215.3, "PW6B95-D3(BJ)": 223.9, "PBE0-D3(BJ)": 220.4, "r²SCAN-D4": 229.8}, {"member": "ScHBr2 + H2 → ScH2Br + HBr", "ωB97M-V": 210.4, "PW6B95-D3(BJ)": 220.3, "PBE0-D3(BJ)": 217.1, "r²SCAN-D4": 227.4}, {"member": "SiH2Br2 + H2 → SiH3Br + HBr", "ωB97M-V": 74.6, "PW6B95-D3(BJ)": 77.4, "PBE0-D3(BJ)": 75.7, "r²SCAN-D4": 80.2}, {"member": "SiH3Br + H2 → SiH4 + HBr", "ωB97M-V": 71.2, "PW6B95-D3(BJ)": 73.3, "PBE0-D3(BJ)": 71.9, "r²SCAN-D4": 75.6}, {"member": "SiHBr3 + H2 → SiH2Br2 + HBr", "ωB97M-V": 73.3, "PW6B95-D3(BJ)": 76.1, "PBE0-D3(BJ)": 74.2, "r²SCAN-D4": 78.8}, {"member": "TaH2Br3 + H2 → TaH3Br2 + HBr", "ωB97M-V": 134.2, "PW6B95-D3(BJ)": 150.5, "PBE0-D3(BJ)": 144.2, "r²SCAN-D4": 155.9}, {"member": "TaH3Br2 + H2 → TaH4Br + HBr", "ωB97M-V": 186.3, "PW6B95-D3(BJ)": 197.6, "PBE0-D3(BJ)": 195.1, "r²SCAN-D4": 203.4}, {"member": "TaHBr4 + H2 → TaH2Br3 + HBr", "ωB97M-V": 125.0, "PW6B95-D3(BJ)": 136.2, "PBE0-D3(BJ)": 131.8, "r²SCAN-D4": 138.7}, {"member": "TiH2Br2 + H2 → TiH3Br + HBr", "ωB97M-V": 187.9, "PW6B95-D3(BJ)": 200.0, "PBE0-D3(BJ)": 197.0, "r²SCAN-D4": 209.5}, {"member": "TiH3Br + H2 → TiH4 + HBr", "ωB97M-V": 193.2, "PW6B95-D3(BJ)": 203.9, "PBE0-D3(BJ)": 200.8, "r²SCAN-D4": 213.1}, {"member": "TiHBr3 + H2 → TiH2Br2 + HBr", "ωB97M-V": 175.5, "PW6B95-D3(BJ)": 190.5, "PBE0-D3(BJ)": 187.9, "r²SCAN-D4": 201.5}, {"member": "WH2Br3 + H2 → WH3Br2 + HBr", "note": "Its own record has doubts.", "ωB97M-V": 98.7, "PW6B95-D3(BJ)": 111.3, "PBE0-D3(BJ)": 106.5, "r²SCAN-D4": 113.2}, {"member": "WH3Br2 + H2 → WH4Br + HBr", "note": "Its own record has doubts.", "ωB97M-V": 142.0, "PW6B95-D3(BJ)": 152.6, "PBE0-D3(BJ)": 146.8, "r²SCAN-D4": 153.2}, {"member": "WHBr4 + H2 → WH2Br3 + HBr", "note": "Its own record has doubts.", "ωB97M-V": 62.4, "PW6B95-D3(BJ)": 80.5, "PBE0-D3(BJ)": 72.8, "r²SCAN-D4": 83.1}], "agreement": {"margin": 4.0, "all methods": {"on_each_member's_sign": {"agree": 17, "disagree": 0}, "on_each_pair's_order": {"agree": 118, "disagree": 2, "too_close_to_tell": 16}}, "PW6B95-D3(BJ) against ωB97M-V": {"on_each_member's_sign": {"agree": 17, "disagree": 0}, "on_each_pair's_order": {"agree": 121, "disagree": 2, "too_close_to_tell": 13}, "mean_difference": 9.7, "mean_absolute_difference_as_percent_of_the_mean_size": 7.4, "mean_absolute_difference_in_changes_between_members_as_percent_of_their_mean_size": 8.5}, "PBE0-D3(BJ) against ωB97M-V": {"on_each_member's_sign": {"agree": 17, "disagree": 0}, "on_each_pair's_order": {"agree": 121, "disagree": 0, "too_close_to_tell": 15}, "mean_difference": 6.34, "mean_absolute_difference_as_percent_of_the_mean_size": 4.8, "mean_absolute_difference_in_changes_between_members_as_percent_of_their_mean_size": 6.2}, "r²SCAN-D4 against ωB97M-V": {"on_each_member's_sign": {"agree": 17, "disagree": 0}, "on_each_pair's_order": {"agree": 118, "disagree": 2, "too_close_to_tell": 16}, "mean_difference": 14.7, "mean_absolute_difference_as_percent_of_the_mean_size": 11.2, "mean_absolute_difference_in_changes_between_members_as_percent_of_their_mean_size": 11.6}}}, {"quantity": "the enthalpy of the fastest path's highest saddle over the free reactants at 298 K, in kJ/mol", "methods_and_checks": ["Single points in def2-TZVPD in PySCF, on ωB97X-D3(BJ) structures (or in a few cases ωB97X-V's) that the learned potential OrbMol-v2 proposed, with harmonic thermal terms. Each is one reaction of free molecules in the gas, which was listed by rule, and the pair may react faster in another way. Against measurements on small molecules, ωB97M-V missed three of our five marks. Its reaction enthalpies are off by 7 kJ/mol on average (8%) in 27 cases with no transition metal, which passed, and by 20 (24%) in 14 with one, which missed. Its 16 rates of abstraction are off threefold on average, which passed. Its 12 other rates are off twentyfold, and their changes between like cases by 106%, which missed. The worst are its only two of transition metals: Ti(NMe2)4 with NH3 is ten million times too slow, for no known reason, and Fe(CO)4 with H2, which changes spin, 20,000 times too fast. Its 20 activation energies are off by 7 kJ/mol (42%), which missed. In that order CCSD(T), which lacks that Ti case, is off by 6%, 16%, elevenfold, eightfold and 21%. Four more cases have no calculated rate. Nearly all the rates are of silanes and germanes, and none is of Mo, W, Ru, Rh or Ir, nor of an exchange between centres, a silylation, an addition to an oxo or a transfer of O."], "members": [{"member": "BH2Br + H2 → BH3 + HBr", "ωB97M-V": 91.6, "PW6B95-D3(BJ)": 85.3, "PBE0-D3(BJ)": 72.5, "r²SCAN-D4": 75.0}, {"member": "BHBr2 + H2 → BH2Br + HBr", "ωB97M-V": 118.9, "PW6B95-D3(BJ)": 113.6, "PBE0-D3(BJ)": 99.2, "r²SCAN-D4": 103.5}, {"member": "SiH2Br2 + H2 → SiH3Br + HBr", "ωB97M-V": 209.5, "PW6B95-D3(BJ)": 201.0, "PBE0-D3(BJ)": 188.8, "r²SCAN-D4": 191.3}, {"member": "SiH3Br + H2 → SiH4 + HBr", "ωB97M-V": 223.0, "PW6B95-D3(BJ)": 216.0, "PBE0-D3(BJ)": 204.8, "r²SCAN-D4": 206.9}, {"member": "SiHBr3 + H2 → SiH2Br2 + HBr", "ωB97M-V": 226.8, "PW6B95-D3(BJ)": 217.9, "PBE0-D3(BJ)": 205.4, "r²SCAN-D4": 207.6}, {"member": "TaH2Br3 + H2 → TaH3Br2 + HBr", "ωB97M-V": 128.7, "PW6B95-D3(BJ)": 138.8, "PBE0-D3(BJ)": 131.8, "r²SCAN-D4": 143.1}, {"member": "TaHBr4 + H2 → TaH2Br3 + HBr", "ωB97M-V": 125.2, "PW6B95-D3(BJ)": 132.1, "PBE0-D3(BJ)": 125.3, "r²SCAN-D4": 134.2}, {"member": "WH2Br3 + H2 → WH3Br2 + HBr", "note": "Its own record has doubts.", "ωB97M-V": 100.7, "PW6B95-D3(BJ)": 104.9, "PBE0-D3(BJ)": 96.6, "r²SCAN-D4": 102.3}, {"member": "WHBr4 + H2 → WH2Br3 + HBr", "note": "Its own record has doubts.", "ωB97M-V": 83.6, "PW6B95-D3(BJ)": 86.7, "PBE0-D3(BJ)": 73.9, "r²SCAN-D4": 77.9}], "agreement": {"margin": 4.0, "all methods": {"on_each_member's_sign": {"agree": 9, "disagree": 0}, "on_each_pair's_order": {"agree": 32, "disagree": 0, "too_close_to_tell": 4}}, "PW6B95-D3(BJ) against ωB97M-V": {"on_each_member's_sign": {"agree": 9, "disagree": 0}, "on_each_pair's_order": {"agree": 33, "disagree": 0, "too_close_to_tell": 3}, "mean_difference": -1.3, "mean_absolute_difference_as_percent_of_the_mean_size": 4.6, "mean_absolute_difference_in_changes_between_members_as_percent_of_their_mean_size": 12.9}, "PBE0-D3(BJ) against ωB97M-V": {"on_each_member's_sign": {"agree": 9, "disagree": 0}, "on_each_pair's_order": {"agree": 32, "disagree": 0, "too_close_to_tell": 4}, "mean_difference": -12.2, "mean_absolute_difference_as_percent_of_the_mean_size": 8.9, "mean_absolute_difference_in_changes_between_members_as_percent_of_their_mean_size": 16.8}, "r²SCAN-D4 against ωB97M-V": {"on_each_member's_sign": {"agree": 9, "disagree": 0}, "on_each_pair's_order": {"agree": 32, "disagree": 0, "too_close_to_tell": 4}, "mean_difference": -7.36, "mean_absolute_difference_as_percent_of_the_mean_size": 8.9, "mean_absolute_difference_in_changes_between_members_as_percent_of_their_mean_size": 22.0}}}]}